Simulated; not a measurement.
{"material": "C2/m Ta₂Te₃(20-1) on Fm-3m HfO₂(110)", "family": "metals on semiconductors and insulators", "design": {"substrate": "HfO2 Fm-3m", "film": "Ta2Te3", "fit": 1}, "method": "One abrupt interface between two stoichiometric slabs in vacuum, at 0 K, with the film strained to the substrate. Indices are on the axes of each space group's standard setting. Each crystal was relaxed beforehand in r²SCAN+rVV10 in VASP. The learned potential PET-MAD ranked its faces and endings, and with D3 chose the arrangement, and but for magnetic metals and some other magnets set the film's thinning and inner displacements and each slab's far face, which DFT holds as they are. r²SCAN+rVV10 in our DFT code (PAW, 480 eV, dipole correction) relaxed up to 6 Å on each side of the interface, and the same atoms of each slab alone, for up to three pairs of endings. The values are those of the pair with the highest work of separation less the cost of its two cuts, which is the potential's less what the bare slabs gain in DFT. Band edges are those of the unstrained bulk crystals in HSE06, plus any spin–orbit shift from r²SCAN in VASP, lined up by the atoms' potentials in each slab's middle, and followed to the interface along any field there.", "check_against_measurements": {"summary": "The barriers were compared with published measurements on 249 pairs, whatever face was measured and with a pair's two barriers related by its measured gap, and were 0.45 eV off for electrons and 0.53 for holes (root mean square), with the largest misses on wide gaps. Their differences between two substrates under one metal beat predicting none, though for electrons only narrowly without the gaps of over 5 eV, but those between two metals on one substrate didn't: they were 0.44 eV off against 0.38, though 70% of those measured at 0.2 eV or more had the right sign. The works were compared with those of 62 pairs, mostly from liquid drops on ceramics or glass and then raised by 28% (the median by which the solid metals' calculated surface energies exceed their liquids' measured surface tensions), and were 0.76 J/m² too high on average, most of all on nitrides, SiC and diamond, and their differences were worse than predicting none (1.04 against 0.54 J/m²). The dipole is unchecked. Where two metals' barriers were calculated to differ by 0.65 eV or more, the measured difference was typically a third of that, so a ranking of metals is the calculation's, and may not hold in real contacts. The 25 electron barriers that were calculated at 0.6 eV or less, with 1.5 eV or more for holes, were 0.5 eV too low on average. About a fifth of the library was added after this comparison: most of its magnets, ordered alloys and semimetals, every crystal of over 24 atoms, and those with Pr, Nd or a noble gas. Eleven electron barriers with those metals, seven of them Cr's, were then 0.77 eV off, or 0.43 without Cr on BN, which was 2.2 eV too low. Three more were stopped unfinished.", "properties": {"electron barrier": {"bar": "missed, with an error in a change of substrate of 0.63 eV, against a bar of 0.40 and 1.31 for predicting no change", "least_change_taken_as_resolved": "0.65 eV"}, "hole barrier": {"bar": "missed, with an error in a change of substrate of 0.80 eV, against a bar of 0.40 and 1.71 for predicting no change", "least_change_taken_as_resolved": "0.8 eV"}}, "failed": {"a barrier's change between two metals on one substrate": "an error of 0.44 eV, against a bar of 0.40 and 0.38 for predicting no change", "work of separation": "an error in a change of 1.04 J/m², against a bar of 0.45 and 0.54 for predicting no change"}}, "known_limit": "Against measurements of liquid metals on crystals with a gap, this method's works of separation did worse than predicting no change. They are those of ideal, clean faces, and can be many times the measured ones, above all on diamond, SiC and nitrides. Our DFT code often warns that a k-mesh, which is shifted off Γ, lacks the crystal's symmetry. For 107 bulk crystals with that warning, the HSE06 gaps were within 0.1 eV of VASP's. Its effect on the slabs is untested.", "warnings": ["Nothing tests how far the two crystals would react in time, or whether this interface could be grown. Other faces, endings or oxygen contents can give very different values."], "substrate": {"formula": "HfO2", "space_group": "Fm-3m", "lattice_lengths_A": [5.038, 5.038, 5.038], "face": "(110)", "cells_in_the_ending": 1, "outer_planes_before_relaxing": "HfO₂, HfO₂ at 1.8 Å", "on_the_relaxed_bare_face": "each element's outermost atom lies at a depth of 0.0 Å for O and 0.3 Å for Hf", "hse06_gap_eV": 5.43, "r2scan_rvv10_gap_without_spin_orbit_coupling_eV": 4.29, "spin_orbit_coupling_included": true, "bare_ionisation_energy_eV": 6.61, "bare_electron_affinity_eV": 1.18}, "film": {"formula": "Ta2Te3", "space_group": "C2/m", "lattice_lengths_A": [14.65, 3.519, 12.299], "face": "(20-1)", "cells_in_the_ending": 1, "outer_planes_before_relaxing": "Te, Te₂ at 0.8 Å, Ta at 1.9 Å, Ta at 2.3 Å", "on_the_relaxed_bare_face": "each element's outermost atom lies at a depth of 0.0 Å for Te and 2.0 Å for Ta", "note": "The lattice lengths are the unstrained crystal's, and the bare levels the strained film's.", "bare_work_function_eV": 4.82}, "fit": "2 cells of Ta₂Te₃(20-1) on 4 of HfO₂(110), with [010] along [1-10], in 71.8 Å² and 172 atoms; the film is strained by +1.2% and −1.9% in the plane and +0.2% along its normal", "values": {"electron_barrier_eV": 3.73, "hole_barrier_eV": 1.7, "work_of_separation_J_per_m2": 0.43, "shortest_distance_across_A": 2.91, "interface_dipole_eV": -0.08}, "standard_errors": {}, "definitions": {"electron_barrier_eV": "The substrate's conduction edge less the Fermi level.", "hole_barrier_eV": "The Fermi level less the substrate's valence edge.", "work_of_separation_J_per_m2": "The energy to part the interface into two relaxed slabs, with the film still strained.", "shortest_distance_across_A": "The shortest distance between an atom of the substrate and one of the film.", "interface_dipole_eV": "How far joining raises the film's levels against the substrate's, from where a common vacuum level puts them."}, "search": ["the learned potential PET-MAD, with D3's dispersion, relaxed 32 placings, and has a work of separation of 0.55 J/m² for this one", "HfO₂ ends, before relaxing and in one cell of its face, in HfO₂, HfO₂ at 1.8 Å", "Ta₂Te₃ ends, before relaxing and in one cell of its face, in Te, Te₂ at 0.8 Å, Ta at 1.9 Å, Ta at 2.3 Å"], "other_endings": [], "bonding": "shortest distance across 2.91 Å (Te–O, the film's atom first); contacts within 1.17 times their covalent radii and 0.7 Å of both atoms' shortest: Te–Hf 5.6 per nm² at 3.25–3.65 Å", "structure": {"cell_A": [[3.562, 0.0, 0.0], [0.0, 20.152, 0.0], [0.0, 0.0, 46.08]], "symbols": "Hf O O Hf O O Hf O O Hf O O Hf O O Hf O O Hf O O Hf O O Hf O O Hf O O Hf O O Hf O O Hf O O Hf O O Hf O O Hf O O Hf O O Hf O O Hf O O Hf O O Hf O O Hf O O Hf O O Hf O O Hf O O Hf O O Hf O O Hf O O Hf O O Hf O O Hf O O Hf O O Hf O O Hf O O Hf O O Hf O O Hf O O Hf O O Hf O O Hf O O Hf O O Hf O O Hf O O Hf O O Te Te Te Ta Ta Ta Ta Te Te Te Te Te Te Ta Ta Ta Ta Te Te Te Te Te Te Ta Ta Ta Ta Te Te Te Te Te Te Ta Ta Ta Ta Te Te Te", "substrate_atoms": 132, "positions_from_the_learned_potential_A": [[0.0, 20.15, 6.93], [1.78, 1.21, 6.67], [1.78, 3.82, 6.67], [1.78, 2.52, 8.33], [0.0, 3.76, 8.5], [0.0, 1.26, 8.5], [3.56, 0.0, 10.35], [1.78, 1.26, 10.28], [1.78, 3.78, 10.28], [1.78, 2.52, 12.06], [0.0, 3.78, 12.06], [3.56, 1.26, 12.06], [0.0, 0.0, 13.85], [1.78, 1.26, 13.85], [1.78, 3.78, 13.85], [1.78, 2.52, 15.63], [0.0, 3.78, 15.63], [0.0, 1.26, 15.63], [0.0, 0.0, 17.41], [1.78, 1.26, 17.41], [1.78, 3.78, 17.41], [1.78, 2.52, 19.19], [0.0, 3.78, 19.19], [0.0, 1.26, 19.19], [3.56, 0.04, 20.91], [1.76, 1.52, 21.05], [1.77, 4.05, 20.91], [1.75, 2.26, 23.1], [3.53, 3.41, 22.84], [3.53, 0.92, 22.85], [3.52, 19.86, 24.46], [1.74, 1.02, 24.7], [1.74, 3.65, 24.69], [0.0, 5.03, 6.93], [1.78, 6.25, 6.67], [1.78, 8.86, 6.67], [1.78, 7.55, 8.33], [0.0, 8.8, 8.5], [0.0, 6.3, 8.5], [3.56, 5.04, 10.35], [1.78, 6.3, 10.28], [1.78, 8.82, 10.28], [1.78, 7.56, 12.06], [0.0, 8.82, 12.06], [3.56, 6.3, 12.06], [0.0, 5.04, 13.85], [1.78, 6.3, 13.85], [1.78, 8.82, 13.85], [1.78, 7.56, 15.63], [0.0, 8.82, 15.63], [0.0, 6.3, 15.63], [0.0, 5.04, 17.41], [1.78, 6.3, 17.41], [1.78, 8.82, 17.41], [1.78, 7.56, 19.19], [0.0, 8.82, 19.19], [0.0, 6.3, 19.19], [3.56, 5.06, 20.88], [1.76, 6.56, 21.01], [1.79, 9.08, 20.96], [1.78, 7.35, 22.97], [0.02, 8.49, 22.84], [3.52, 5.98, 22.75], [3.53, 4.79, 24.37], [1.7, 6.08, 24.52], [1.83, 8.66, 24.67], [0.0, 10.07, 6.93], [1.78, 11.29, 6.67], [1.78, 13.9, 6.67], [1.78, 12.59, 8.33], [0.0, 13.84, 8.5], [0.0, 11.34, 8.5], [3.56, 10.08, 10.35], [1.78, 11.34, 10.28], [1.78, 13.86, 10.28], [1.78, 12.59, 12.06], [0.0, 13.85, 12.06], [3.56, 11.34, 12.06], [0.0, 10.08, 13.85], [1.78, 11.34, 13.85], [1.78, 13.85, 13.85], [1.78, 12.59, 15.63], [0.0, 13.85, 15.63], [0.0, 11.34, 15.63], [0.0, 10.08, 17.41], [1.78, 11.34, 17.41], [1.78, 13.85, 17.41], [1.78, 12.59, 19.19], [0.0, 13.85, 19.19], [0.0, 11.34, 19.19], [0.01, 10.12, 20.91], [1.79, 11.6, 21.05], [1.79, 14.12, 20.91], [1.81, 12.34, 23.1], [0.03, 13.49, 22.84], [0.03, 10.99, 22.85], [0.04, 9.78, 24.46], [1.81, 11.09, 24.7], [1.82, 13.73, 24.69], [0.0, 15.11, 6.93], [1.78, 16.33, 6.67], [1.78, 18.94, 6.67], [1.78, 17.63, 8.33], [0.0, 18.88, 8.5], [0.0, 16.38, 8.5], [3.56, 15.11, 10.35], [1.78, 16.38, 10.28], [1.78, 18.9, 10.28], [1.78, 17.63, 12.06], [0.0, 18.89, 12.06], [3.56, 16.37, 12.06], [0.0, 15.11, 13.85], [1.78, 16.37, 13.85], [1.78, 18.89, 13.85], [1.78, 17.63, 15.63], [0.0, 18.89, 15.63], [0.0, 16.37, 15.63], [0.0, 15.11, 17.41], [1.78, 16.37, 17.41], [1.78, 18.89, 17.41], [1.78, 17.63, 19.19], [0.0, 18.89, 19.19], [0.0, 16.37, 19.19], [0.01, 15.14, 20.88], [1.8, 16.64, 21.01], [1.77, 19.16, 20.96], [1.78, 17.43, 22.97], [3.55, 18.56, 22.84], [0.04, 16.05, 22.76], [0.03, 14.87, 24.37], [1.86, 16.15, 24.52], [1.73, 18.74, 24.67], [2.68, 2.29, 39.41], [0.9, 19.2, 38.65], [0.91, 5.78, 38.61], [0.9, 3.21, 37.44], [2.68, 0.71, 37.12], [0.9, 7.89, 36.75], [2.69, 5.38, 36.47], [2.69, 2.82, 35.3], [0.9, 19.62, 35.22], [0.91, 6.27, 34.5], [0.9, 1.92, 32.05], [0.88, 8.75, 31.28], [2.72, 5.44, 31.3], [2.71, 2.82, 30.09], [0.94, 0.35, 29.75], [2.67, 7.52, 29.38], [0.95, 4.97, 29.21], [0.93, 2.46, 27.93], [2.76, 19.28, 27.83], [2.74, 5.83, 27.25], [0.9, 12.37, 39.41], [2.68, 9.12, 38.65], [2.69, 15.86, 38.61], [2.68, 13.28, 37.44], [0.9, 10.78, 37.12], [2.68, 17.96, 36.75], [0.91, 15.46, 36.47], [0.9, 12.9, 35.3], [2.68, 9.55, 35.22], [2.69, 16.35, 34.5], [2.68, 11.99, 32.05], [2.7, 18.83, 31.28], [0.87, 15.51, 31.29], [0.87, 12.89, 30.09], [2.64, 10.42, 29.76], [0.91, 17.6, 29.38], [2.64, 15.05, 29.21], [2.65, 12.53, 27.93], [0.82, 9.2, 27.83], [0.85, 15.91, 27.25]], "relaxed_positions_A": [[0.0, 20.15, 6.93], [1.78, 1.21, 6.67], [1.78, 3.82, 6.67], [1.78, 2.52, 8.33], [0.0, 3.76, 8.5], [0.0, 1.26, 8.5], [3.56, 0.0, 10.35], [1.78, 1.26, 10.28], [1.78, 3.78, 10.28], [1.78, 2.52, 12.06], [0.0, 3.78, 12.06], [3.56, 1.26, 12.06], [0.0, 0.0, 13.85], [1.78, 1.26, 13.85], [1.78, 3.78, 13.85], [1.78, 2.52, 15.63], [0.0, 3.78, 15.63], [0.0, 1.26, 15.63], [0.0, 0.0, 17.41], [1.78, 1.26, 17.41], [1.78, 3.78, 17.41], [1.78, 2.52, 19.19], [0.0, 3.78, 19.19], [0.0, 1.26, 19.19], [3.56, 0.04, 20.91], [1.77, 1.52, 21.05], [1.78, 4.05, 20.91], [1.76, 2.25, 23.09], [3.54, 3.41, 22.83], [3.54, 0.92, 22.85], [3.53, 19.84, 24.43], [1.75, 0.98, 24.69], [1.75, 3.62, 24.69], [0.0, 5.03, 6.93], [1.78, 6.25, 6.67], [1.78, 8.86, 6.67], [1.78, 7.55, 8.33], [0.0, 8.8, 8.5], [0.0, 6.3, 8.5], [3.56, 5.04, 10.35], [1.78, 6.3, 10.28], [1.78, 8.82, 10.28], [1.78, 7.56, 12.06], [0.0, 8.82, 12.06], [3.56, 6.3, 12.06], [0.0, 5.04, 13.85], [1.78, 6.3, 13.85], [1.78, 8.82, 13.85], [1.78, 7.56, 15.63], [0.0, 8.82, 15.63], [0.0, 6.3, 15.63], [0.0, 5.04, 17.41], [1.78, 6.3, 17.41], [1.78, 8.82, 17.41], [1.78, 7.56, 19.19], [0.0, 8.82, 19.19], [0.0, 6.3, 19.19], [3.56, 5.06, 20.88], [1.76, 6.56, 21.01], [1.79, 9.08, 20.95], [1.77, 7.33, 22.99], [0.0, 8.48, 22.82], [3.52, 5.98, 22.77], [3.53, 4.76, 24.35], [1.71, 6.03, 24.54], [1.81, 8.63, 24.67], [0.0, 10.07, 6.93], [1.78, 11.29, 6.67], [1.78, 13.9, 6.67], [1.78, 12.59, 8.33], [0.0, 13.84, 8.5], [0.0, 11.34, 8.5], [3.56, 10.08, 10.35], [1.78, 11.34, 10.28], [1.78, 13.86, 10.28], [1.78, 12.59, 12.06], [0.0, 13.85, 12.06], [3.56, 11.34, 12.06], [0.0, 10.08, 13.85], [1.78, 11.34, 13.85], [1.78, 13.85, 13.85], [1.78, 12.59, 15.63], [0.0, 13.85, 15.63], [0.0, 11.34, 15.63], [0.0, 10.08, 17.41], [1.78, 11.34, 17.41], [1.78, 13.85, 17.41], [1.78, 12.59, 19.19], [0.0, 13.85, 19.19], [0.0, 11.34, 19.19], [0.0, 10.11, 20.91], [1.79, 11.59, 21.05], [1.79, 14.12, 20.91], [1.81, 12.32, 23.09], [0.02, 13.49, 22.83], [0.02, 11.0, 22.85], [0.03, 9.76, 24.42], [1.81, 11.06, 24.69], [1.82, 13.69, 24.69], [0.0, 15.11, 6.93], [1.78, 16.33, 6.67], [1.78, 18.94, 6.67], [1.78, 17.63, 8.33], [0.0, 18.88, 8.5], [0.0, 16.38, 8.5], [3.56, 15.11, 10.35], [1.78, 16.38, 10.28], [1.78, 18.9, 10.28], [1.78, 17.63, 12.06], [0.0, 18.89, 12.06], [3.56, 16.37, 12.06], [0.0, 15.11, 13.85], [1.78, 16.37, 13.85], [1.78, 18.89, 13.85], [1.78, 17.63, 15.63], [0.0, 18.89, 15.63], [0.0, 16.37, 15.63], [0.0, 15.11, 17.41], [1.78, 16.37, 17.41], [1.78, 18.89, 17.41], [1.78, 17.63, 19.19], [0.0, 18.89, 19.19], [0.0, 16.37, 19.19], [0.0, 15.14, 20.88], [1.8, 16.63, 21.01], [1.78, 19.16, 20.95], [1.79, 17.41, 22.98], [3.56, 18.55, 22.82], [0.04, 16.05, 22.77], [0.03, 14.83, 24.35], [1.86, 16.11, 24.54], [1.75, 18.71, 24.67], [2.68, 2.38, 39.42], [0.89, 19.29, 38.66], [0.9, 5.87, 38.62], [0.9, 3.3, 37.45], [2.67, 0.79, 37.13], [0.89, 7.97, 36.76], [2.68, 5.47, 36.48], [2.68, 2.91, 35.31], [0.89, 19.71, 35.23], [0.9, 6.36, 34.51], [0.9, 2.0, 32.06], [0.9, 8.82, 31.36], [2.72, 5.44, 31.34], [2.69, 2.84, 30.06], [0.91, 0.42, 29.81], [2.69, 7.53, 29.5], [0.95, 5.07, 29.23], [0.92, 2.48, 27.92], [2.71, 19.28, 27.93], [2.72, 5.94, 27.27], [0.9, 12.45, 39.42], [2.67, 9.21, 38.66], [2.68, 15.95, 38.62], [2.68, 13.37, 37.45], [0.89, 10.87, 37.13], [2.68, 18.05, 36.76], [0.9, 15.54, 36.48], [0.9, 12.98, 35.31], [2.67, 9.64, 35.23], [2.68, 16.43, 34.51], [2.68, 12.08, 32.06], [2.68, 18.9, 31.36], [0.86, 15.52, 31.34], [0.89, 12.91, 30.06], [2.67, 10.5, 29.81], [0.88, 17.61, 29.5], [2.63, 15.15, 29.23], [2.66, 12.55, 27.92], [0.86, 9.21, 27.93], [0.85, 16.01, 27.27]], "largest_force_eV_per_A": 0.059}, "run_times": ["structure search with the learned potential PET-MAD and D3 (172 atoms): 791 s on 16 vCPUs (AMD EPYC).", "r²SCAN+rVV10 potentials and edges of a bulk crystal in our DFT code (3 atoms): 7 s on 16 vCPUs (Intel Xeon).", "HSE06 band edges of a bulk crystal in our DFT code (3 atoms): 8 s on 16 vCPUs (Intel Xeon).", "r²SCAN+rVV10 relaxation of a slab in our DFT code, 3 runs (40 to 172 atoms): 110 to 1,763 s each on 16 vCPUs (AMD EPYC).", "r²SCAN+rVV10 single point of a slab in our DFT code (172 atoms): 293 s on 60 vCPUs (Intel Xeon).", "r²SCAN+rVV10 single point of a slab in our DFT code, 2 runs (40 to 132 atoms): 39 to 232 s each on 16 vCPUs (AMD EPYC)."]}